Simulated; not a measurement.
{"series": "Selective deposition: Al(iBu)₃ [triisobutylaluminium] on a layer of aniline on each surface", "what_changes": "the surface", "about": "These values are gathered from the members' own records, and the series may have further members that aren't given here. A pair of members is compared in the methods that have both. The methods disagree on it if two put it in opposite orders, each by more than any stated margin, and it's otherwise too close to tell if one is within that margin. Signs are counted likewise. A percentage is null where the mean size is within the margin. Agreement between methods doesn't show that they're right.", "quantities": [{"quantity": "the whole precursor's adsorption energy on the full layer, in eV", "methods_and_checks": ["Plane-wave PAW DFT on slabs in the DFT code. Learned potentials proposed the structures, r²SCAN+rVV10 converged them, and any other method is a single point on those. Energies have no zero-point terms. Each member has the fastest of its searched reactions, by transition-state theory at 250 °C and 10 Pa, so the sort can change along the series. A product can fall back until its by-product leaves, or until a further step uses it up, which is assumed to take a second. An H atom that splits off an arriving molecule on a metal is assumed not to return. The layer is one packing in a small periodic cell, on an ideal slab, and a missing molecule repeats in every cell. A real layer has a range of gaps, and boundaries and dirt, and can spread aside to make room. A co-reactant can also change it, as by hydrolysing a silane's remaining ligands. So these numbers don't say whether a real film grows. No barrier in a layer has been checked against a measurement. Forty cases on layers were searched again, from another seed and with twice the effort. In r²SCAN+rVV10, 76 bound states moved by 0.06 eV on average (5% of the binding), and three were lower by 0.2 to 0.9 eV. 126 reactions' tops moved by 0.15 eV (13% of their mean distance from the gas's level): 12 were lower by 0.2 to 1.3 eV, and 14 higher by 0.2 to 1.0. So the fastest rate at 250 °C moved over a hundredfold on 17 of 75 faces. Both searches share their potentials and their rules for sites, and can miss the same path. These are calculated steps on ideal slabs, and no forecast of whether or where a film grows, even where the methods agree. A rule that we built on such steps called 22 of 50 published cases of selective deposition rightly (44%), where always saying “no selectivity” gets 25."], "members": [{"member": "bare Mo(110)", "r²SCAN+rVV10": -1.15, "rev-vdW-DF2": -1.0, "optB88-vdW": -1.32}, {"member": "bare Ru(0001)", "r²SCAN+rVV10": -1.98, "rev-vdW-DF2": -1.67, "optB88-vdW": -1.99}, {"member": "bare W(110)", "r²SCAN+rVV10": -1.46, "rev-vdW-DF2": -1.18, "optB88-vdW": -1.54}]}, {"quantity": "the energy of the fastest reaction's top on the full layer, from the reactants, in eV"}, {"quantity": "the whole precursor's adsorption energy on the layer with one molecule missing, in eV", "methods_and_checks": ["Plane-wave PAW DFT on slabs in the DFT code. Learned potentials proposed the structures, r²SCAN+rVV10 converged them, and any other method is a single point on those. Energies have no zero-point terms. Each member has the fastest of its searched reactions, by transition-state theory at 250 °C and 10 Pa, so the sort can change along the series. A product can fall back until its by-product leaves, or until a further step uses it up, which is assumed to take a second. An H atom that splits off an arriving molecule on a metal is assumed not to return. The layer is one packing in a small periodic cell, on an ideal slab, and a missing molecule repeats in every cell. A real layer has a range of gaps, and boundaries and dirt, and can spread aside to make room. A co-reactant can also change it, as by hydrolysing a silane's remaining ligands. So these numbers don't say whether a real film grows. No barrier in a layer has been checked against a measurement. Forty cases on layers were searched again, from another seed and with twice the effort. In r²SCAN+rVV10, 76 bound states moved by 0.06 eV on average (5% of the binding), and three were lower by 0.2 to 0.9 eV. 126 reactions' tops moved by 0.15 eV (13% of their mean distance from the gas's level): 12 were lower by 0.2 to 1.3 eV, and 14 higher by 0.2 to 1.0. So the fastest rate at 250 °C moved over a hundredfold on 17 of 75 faces. Both searches share their potentials and their rules for sites, and can miss the same path. These are calculated steps on ideal slabs, and no forecast of whether or where a film grows, even where the methods agree. A rule that we built on such steps called 22 of 50 published cases of selective deposition rightly (44%), where always saying “no selectivity” gets 25."], "members": [{"member": "bare Mo(110)", "r²SCAN+rVV10": -1.89, "rev-vdW-DF2": -1.59, "optB88-vdW": -1.86}, {"member": "bare Ru(0001)", "r²SCAN+rVV10": -2.39, "rev-vdW-DF2": -1.92, "optB88-vdW": -2.07}, {"member": "bare W(110)", "r²SCAN+rVV10": -1.88, "rev-vdW-DF2": -1.56, "optB88-vdW": -1.82}]}, {"quantity": "the energy of the fastest reaction's top on the layer with one molecule missing, from the reactants, in eV"}]}